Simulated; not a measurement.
{"series": "Ordered monolayers: R = benzyl; bare rutile SnO₂(110); 4.66 molecules per nm²", "what_changes": "the head", "about": "These values are gathered from the members' own records, and the series may have further members that aren't given here. A pair of members is compared in the methods that have both. The methods disagree on it if two put it in opposite orders, each by more than any stated margin, and it's otherwise too close to tell if one is within that margin. Signs are counted likewise. A percentage is null where the mean size is within the margin. Agreement between methods doesn't show that they're right.", "quantities": [{"quantity": "the energy of the equation, per molecule, in eV", "methods_and_checks": ["Plane-wave PAW DFT in VASP 6.6.1, at 0 K with no vibrations. rev-vdW-DF2 relaxed the structures, and r²SCAN+rVV10, optB88-vdW and BEEF-vdW are single points on those. These calculations missed our marks against measured monolayers, as their changes of work function are off by 69 to 87%, mostly too negative, and their energies are unchecked. A second, harder search of 55 random layers found a packing over 0.1 eV lower for 3 of them, by up to 0.3 eV (16%). It moved their changes of work function, which depend strongly on the packing, by about 0.14 eV (12%) on average, and by up to 1.6 eV."], "members": [{"member": "R–COOH → RCOO* + H*", "note": "Not every molecule has a bond to the face, going by distances. Protons moved as it relaxed. In each cell the molecules have given 1 to the face, where by the equation they give 2. The values are of the relaxed structure.", "rev-vdW-DF2": -2.13, "r²SCAN+rVV10": -2.41, "optB88-vdW": -2.4, "BEEF-vdW": -1.65}, {"member": "R–PO(OH)₂ → RPO₃H* + H*", "note": "Not every molecule has a bond to the face, going by distances. A proton has passed between the cell's heads, which hold 0 and 2 acidic H, so the equation gives only their average form. The layer closes the slab's gap, so electrons pass between the molecules and the slab. These functionals' gaps are too small, so the change of work function may be far off: for a thiol on SnO₂ that transfer made about 1 eV (40%) of it.", "rev-vdW-DF2": -2.81, "r²SCAN+rVV10": -3.15, "optB88-vdW": -3.12, "BEEF-vdW": -2.22}, {"member": "R–SH → RS* + H*", "note": "The layer closes the slab's gap, so electrons pass between the molecules and the slab. These functionals' gaps are too small, so the change of work function may be far off: for a thiol on SnO₂ that transfer made about 1 eV (40%) of it.", "rev-vdW-DF2": -1.64, "r²SCAN+rVV10": -1.82, "optB88-vdW": -1.85, "BEEF-vdW": -1.08}], "agreement": {"margin": 0.1, "all methods": {"on_each_member's_sign": {"agree": 3, "disagree": 0}, "on_each_pair's_order": {"agree": 3, "disagree": 0}}, "r²SCAN+rVV10 against rev-vdW-DF2": {"on_each_member's_sign": {"agree": 3, "disagree": 0}, "on_each_pair's_order": {"agree": 3, "disagree": 0}, "mean_difference": -0.267, "mean_absolute_difference_as_percent_of_the_mean_size": 12.2, "mean_absolute_difference_in_changes_between_members_as_percent_of_their_mean_size": 13.7}, "optB88-vdW against rev-vdW-DF2": {"on_each_member's_sign": {"agree": 3, "disagree": 0}, "on_each_pair's_order": {"agree": 3, "disagree": 0}, "mean_difference": -0.263, "mean_absolute_difference_as_percent_of_the_mean_size": 12.0, "mean_absolute_difference_in_changes_between_members_as_percent_of_their_mean_size": 8.5}, "BEEF-vdW against rev-vdW-DF2": {"on_each_member's_sign": {"agree": 3, "disagree": 0}, "on_each_pair's_order": {"agree": 3, "disagree": 0}, "mean_difference": 0.543, "mean_absolute_difference_as_percent_of_the_mean_size": 24.8, "mean_absolute_difference_in_changes_between_members_as_percent_of_their_mean_size": 9.4}}}, {"quantity": "the change of work function, in eV", "methods_and_checks": ["Plane-wave PAW DFT in VASP 6.6.1, at 0 K with no vibrations. rev-vdW-DF2 relaxed the structures, and r²SCAN+rVV10, optB88-vdW and BEEF-vdW are single points on those. These calculations missed our marks against measured monolayers, as their changes of work function are off by 69 to 87%, mostly too negative, and their energies are unchecked. A second, harder search of 55 random layers found a packing over 0.1 eV lower for 3 of them, by up to 0.3 eV (16%). It moved their changes of work function, which depend strongly on the packing, by about 0.14 eV (12%) on average, and by up to 1.6 eV."], "members": [{"member": "R–COOH → RCOO* + H*", "note": "Not every molecule has a bond to the face, going by distances. Protons moved as it relaxed. In each cell the molecules have given 1 to the face, where by the equation they give 2. The values are of the relaxed structure.", "rev-vdW-DF2": -1.9, "r²SCAN+rVV10": -1.96, "optB88-vdW": -1.91, "BEEF-vdW": -1.84}, {"member": "R–PO(OH)₂ → RPO₃H* + H*", "note": "Not every molecule has a bond to the face, going by distances. A proton has passed between the cell's heads, which hold 0 and 2 acidic H, so the equation gives only their average form. The layer closes the slab's gap, so electrons pass between the molecules and the slab. These functionals' gaps are too small, so the change of work function may be far off: for a thiol on SnO₂ that transfer made about 1 eV (40%) of it.", "rev-vdW-DF2": -1.28, "r²SCAN+rVV10": -0.91, "optB88-vdW": -1.29, "BEEF-vdW": -1.17}, {"member": "R–SH → RS* + H*", "note": "The layer closes the slab's gap, so electrons pass between the molecules and the slab. These functionals' gaps are too small, so the change of work function may be far off: for a thiol on SnO₂ that transfer made about 1 eV (40%) of it.", "rev-vdW-DF2": -2.74, "r²SCAN+rVV10": -2.4, "optB88-vdW": -2.75, "BEEF-vdW": -2.59}], "agreement": {"margin": 0.3, "all methods": {"on_each_member's_sign": {"agree": 3, "disagree": 0}, "on_each_pair's_order": {"agree": 3, "disagree": 0}}, "r²SCAN+rVV10 against rev-vdW-DF2": {"on_each_member's_sign": {"agree": 3, "disagree": 0}, "on_each_pair's_order": {"agree": 3, "disagree": 0}, "mean_difference": 0.217, "mean_absolute_difference_as_percent_of_the_mean_size": 13.0, "mean_absolute_difference_in_changes_between_members_as_percent_of_their_mean_size": 29.5}, "optB88-vdW against rev-vdW-DF2": {"on_each_member's_sign": {"agree": 3, "disagree": 0}, "on_each_pair's_order": {"agree": 3, "disagree": 0}, "mean_difference": -0.01, "mean_absolute_difference_as_percent_of_the_mean_size": 0.5, "mean_absolute_difference_in_changes_between_members_as_percent_of_their_mean_size": 0.0}, "BEEF-vdW against rev-vdW-DF2": {"on_each_member's_sign": {"agree": 3, "disagree": 0}, "on_each_pair's_order": {"agree": 3, "disagree": 0}, "mean_difference": 0.107, "mean_absolute_difference_as_percent_of_the_mean_size": 5.4, "mean_absolute_difference_in_changes_between_members_as_percent_of_their_mean_size": 6.2}}}]}